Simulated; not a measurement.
{"formula": "Ni5SiBi", "space_group": "P4/mmm", "property": "plasma frequency and Fermi velocity", "method": {"name": "r²SCAN", "program": "The DFT code and BoltzTraP2 26.3.1", "known_error": "In our tests on 28 metals, its plasma frequencies missed the measured ones by 13% in the median and were mostly too high, most of all in the magnets Fe and FeSn, at 1.7 and 2.6 times the measured."}, "notes": ["BoltzTraP2 interpolated the bands from 495 irreducible k-points. The sums over the Fermi surface are at 300 K, without spin–orbit coupling. The plasma frequency is Drude's, unscreened. All electrons are taken to have one mean free path λ, which isn't calculated. Correlations that make electrons heavier are left out."], "values": {"plasma_frequency_eV": 3.63, "rms_fermi_velocity_1e5_m_per_s": 3.59, "resistivity_times_mean_free_path_1e-16_ohm_m2": 14.4, "lowest_plasma_frequency_eV": 3.58, "highest_plasma_frequency_eV": 3.66, "resistivity_times_mean_free_path_along_best_axis_1e-16_ohm_m2": 13.9, "resistivity_times_mean_free_path_along_worst_axis_1e-16_ohm_m2": 15.4}, "structure": {"cell": {"a": 3.76, "c": 6.399}, "sites": [["Ni", "1a", 0, 0, 0], ["Ni", "4i", 0, 0.5, 0.2993], ["Si", "1b", 0, 0, 0.5], ["Bi", "1c", 0.5, 0.5, 0]], "relaxed_in": "r²SCAN", "starting_structure": "a guess, made by putting other elements into a structure that a learned potential had relaxed, and scaling its cell"}, "ground_state": {"method": "r²SCAN", "program": "dft", "energy_above_hull_meV_per_atom": 178, "magnetic_order": "none"}, "notes_on_the_results": {"notes": ["The plasma frequency is 3.66 eV in the ab plane and 3.58 along c, with a root mean square of 3.63. On their own k-mesh, these sums have 0.51 states per eV and atom at the Fermi level.", "The resistivity times λ is 13.9 × 10⁻¹⁶ Ω m² in the ab plane and 15.4 along c, with a harmonic mean of 14.4."]}, "run_times": {"this_property": ["r²SCAN single point with band energies, 4 runs (7 atoms, 486 k-points): from 11 s (bands at 84 k-points) to 28 s (bands at 320 k-points) on 4 vCPUs (AMD EPYC), summing to 81 s.", "r²SCAN single point with band energies (7 atoms, 486 k-points, bands at 495 k-points): 9 s on 16 vCPUs (AMD EPYC).", "BoltzTraP2, band interpolation and Boltzmann transport, 3 runs (7 atoms, 7 bands): from 5 s (84 irreducible k-points) to 8 s (495 irreducible k-points) on 4 vCPUs (AMD EPYC), summing to 18 s.", "Together these used 9.0 vCPU-minutes."]}}